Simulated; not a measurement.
{"property": "local vibrational modes of a defect", "host": "4H-SiC", "formula": "SiC", "defect": "Cl on a site of C paired with Ga on a site of Si", "symbol": "Cl_C–Ga_Si", "charge": "-2", "space_group_of_the_host": "P6_3mc", "series": ["Local modes of Cl on a site of C paired with another defect, in 4H-SiC", "Local modes of Cl_C–Ga_Si in 4H-SiC, by charge", "Local modes of Cl_C–Ga_Si(-2) across hosts"], "method": "Every value is calculated by DFT, and not measured, in the plane-wave PAW program VASP 6.6.1, and is in the meta-GGA r²SCAN unless it's under another method's name. The cell has 96 sites, on the lattice of r²SCAN in our DFT code, with one mean-value k-point, a cutoff of 500 eV and the PAW files C_GW_new, Cl_GW, Ga_d_GW and Si. Its charge has a uniform background, and its forces no correction for that. Each run began with a rough one in PBEsol, from neutral atoms, whose mismatch in charge can set off a BRMIX warning there. The form and spin that it starts from were the lowest at this charge in HSE06, in a search of many sites, shapes and spins in our DFT code, on an earlier build, in which this charge is stable for some Fermi levels. That leaves out states whose carrier spreads into the host's bands. Such a search misses a lower form in about 4% of cases. r²SCAN relaxed that start, and moved the light atom (Cl#1) by ±0.02 Å along three axes. The other force constants began as the perfect supercell's in r²SCAN, with guessed springs for new bonds. Those that a local mode needs were then calculated, by further moves along it, until at least 95% of it lay along calculated moves. That analysis is by our own code. To compare methods, the screened hybrid HSE06 and the GGAs PBEsol and RPBE were each set to relax the defect in that cell, and to move one light atom there along its stiffest axis. All keep that one lattice. Each method's own would change its values. There is no dispersion term, spin–orbit coupling, temperature or zero-point expansion of the lattice.", "lab_check": "For modes of heavier atoms, r²SCAN passed a check against 45 measured lines in semiconductors, with none in an oxide. It found no mode for one. Its harmonic values of the rest were 2.0% off on average and 9% at worst, and its changes between defects in one host were 8% off, with the right sign in 269 of the 270 that were over 3%. HSE06 was about 2% off, and PBEsol and RPBE 3 to 4% too low. Over both H and heavier atoms, 45 isotope shifts were 4.6% off. Most of the measured lines were read in abstracts, reviews and tables, and no mode in a gap of the host's bands was among them.", "known_error": "In 95 defects in oxides, nitrides and other crystals with wide gaps, a cell of about twice this size changed local modes by 0.5% on average and 2.6% at most, but for one that relaxed otherwise. A 2×2×2 k-mesh changed those of about 120 defects by 0.2% on average and 3% at most. Harder PAW files at 950 eV changed 115 defects' modes by 0.5% on average and 7% at most. Moving every atom changed three defects' by at most 0.2%. A mode near a band's edge can count as local in one cell and not in another, and one can be missed if it's weakly localised, above all in a gap, or if it lies mostly on a displaced neighbour. Under 1,000 cm⁻¹ HSE06's values, which come from its forces, are now and then rough. ", "definitions": "A local mode here lies outside the perfect crystal's phonon bands (over 1% above their top, or in a gap and 2.5% clear of them), and has at least 30% of its kinetic energy on the light atoms and their neighbours. The defect's other atoms may have modes of their own, which are given apart, and only where they were calculated and lie over 2% above the bands. The point group is that of the atoms within about 3 Å of the defect, to 0.05 Å. Modes that it makes degenerate are given as one, at their mean, since the cell's shape and its k-points can split them, and can lower the point group too. Wavenumbers are harmonic unless they're called anharmonic, and are for each element's commonest isotope. Whether a mode shows in infrared absorption or Raman scattering isn't calculated. A light atom's force constants and own wavenumbers are with every other atom held, along its three principal axes, and aren't lines of a spectrum. Its quartiles are those of the wavenumbers among which its kinetic energy along that axis is shared once all atoms move. Inside the host's bands these are rough, since they rest mostly on the perfect crystal's force constants, and are no sharp lines. A small v is a vacancy.", "notes": ["In the search this charge was stable over less than 0.15 eV of Fermi levels in HSE06 and not stable in r²SCAN, so it may not occur in equilibrium."], "structure_in_r²SCAN": {"shape": "One Cl lies on a 4-fold site of C, with 3 Si at 2.15 to 2.59 Å and 1 Ga at 2.31 Å. One Ga lies 0.33 Å from a 4-fold site of Si, with 3 C at 1.93 to 1.94 Å and 1 Cl at 2.31 Å. Those two atoms are 2.31 Å apart. Of the host's other atoms, these have drawn together: Si–Si from 3.08 to 2.49 Å, Si–Si from 3.08 to 2.50 Å, Si–Si from 3.08 to 2.51 Å, Si–Si from 3.08 to 2.48 Å and Si–Si from 3.08 to 2.49 Å, and 1 more pairs.", "point_group": "C1", "atoms_Å": {"Cl#1": "0.000 0.000 0.000", "Si#2": "-1.705 1.071 0.744", "Ga#3": "1.889 1.087 0.758", "Si#4": "0.074 -2.385 0.888", "Si#5": "0.081 0.050 -2.590"}, "largest_force_left_eV/Å": 0.004}, "electrons_in_r²SCAN": {"net_spin_μB": 0, "least_gap_within_one_spin_at_the_k_point_eV": 1.18, "energies_of_other_net_spins_above_it_unrelaxed_eV": {"2 μB": 1.12}}, "top_of_the_host's_phonon_bands_in_r²SCAN": "956 cm⁻¹, from the force constants of a perfect cell of 160 sites. Those lack the long-range field of the longest longitudinal optical waves, which may lie higher, or in a gap. Without that field a gap among the optical bands can also close, and a mode in it then isn't listed.", "local_modes": "In r²SCAN none was found about Cl#1, whose motion is shared among the host's own modes, or only weakly localised.", "light_atoms_in_r²SCAN": [{"atom": "Cl#1", "neighbours_Å": {"Si#2": 2.147, "Ga#3": 2.307, "Si#4": 2.546, "Si#5": 2.592}, "principal_axes": [{"axis": "-0.97 0.20 0.16", "force_constant_eV/Å²": 13.8, "own_wavenumber_cm⁻¹": 328, "quartiles_cm⁻¹": [240, 330, 350]}, {"axis": "0.26 0.77 0.59", "force_constant_eV/Å²": 11.0, "own_wavenumber_cm⁻¹": 292, "quartiles_cm⁻¹": [220, 300, 330]}, {"axis": "0.00 -0.61 0.79", "force_constant_eV/Å²": 7.17, "own_wavenumber_cm⁻¹": 236, "quartiles_cm⁻¹": [210, 210, 260]}]}], "own_wavenumber_of_Cl#1_along_its_stiffest_axis": {"by_method_cm⁻¹": {"r²SCAN": 328, "HSE06": 329, "PBEsol": 299, "RPBE": 310}, "methods'_range_as_%_of_their_mean": 9.3}, "bonds_by_method_Å": {"Cl#1–Si#2": {"r²SCAN": 2.147, "HSE06": 2.142, "PBEsol": 2.191, "RPBE": 2.178}}, "host_crystal": {"primitive_cell_Å": ["3.0779 0.0000 0.0000", "-1.5390 2.6655 0.0000", "0.0000 0.0000 10.0772"], "supercell_matrices": {"96 sites": [[4, 2, 0], [-2, 2, 0], [1, 2, 1]]}}, "run_times": ["r²SCAN relaxation, force constants and local modes, in VASP, in the small cell (96 atoms): 951 s on 16 vCPUs (AMD EPYC).", "HSE06 relaxation and displacements, in VASP, in the small cell (96 atoms): 943 s on 32 vCPUs (AMD EPYC).", "PBEsol relaxation and displacements, in VASP, in the small cell (96 atoms): 340 s on 16 vCPUs (Intel Xeon).", "RPBE relaxation and displacements, in VASP, in the small cell (96 atoms): 242 s on 16 vCPUs (AMD EPYC).", "r²SCAN single point at another spin, in VASP, in the small cell (96 atoms): 128 s on 16 vCPUs (Intel Xeon)."]}